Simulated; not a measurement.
{"subject": "Diffusion of B along the coincidence interface of Mo(110) with Si-terminated 3C-SiC(111)", "series": ["Solutes and the host's own atoms diffusing along the coincidence interface of Mo(110) with Si-terminated 3C-SiC(111), in which the moving element changes", "Diffusion of B along interfaces of Mo (bcc), in which the liner or cap changes"], "method": "Plane-wave PAW r²SCAN, at a cutoff of 450 eV, with no spin–orbit coupling, zero-point energy, tunnelling or entropy. The periodic cell has 150 sites and one defect, 8.2 Å from its images. Its size is fixed, as are the atoms at its second interface, 13.0 Å away through the Mo and 10.1 Å on the other side. The perfect crystal's cell has 128 sites, and meshes that are about as dense. A learned potential proposed the defect's forms and the hops between them, some of several atoms at once, from 4.5 Å into the Mo, where heights are negative, to 1.0 Å beyond the interface. The guest wasn't tried on the sites of the SiC or inside that, where it may lie lower. An optimiser of ours then relaxed on r²SCAN's forces the forms that might be lowest, and the forms and saddles of the lowest routes, aiming at 0.03 eV/Å, on 5 k-points and with a Gaussian smearing of 0.25 eV. Those runs had no spin. Hops in which atoms pass from site to site in a ring round the cell were left out. Each relaxed hop was traced from end to end, in steps that move no atom by more than about 1 Å, so a short one may have no points but its ends and its top. No frequencies were calculated. Each energy is a single point on 30 k-points, with a search for lower electronic states, extrapolated from a smearing of 0.15 eV. There the program solves a few k-points and interpolates to the rest, and the search's trials take a coarser mesh. The other methods are such single points on r²SCAN's deciding structures, on 30 k-points, scaled to their own volume of Mo: PBEsol (390 eV, lengths × 0.9932) and RPBE (390 eV, lengths × 1.008). Lengths, charges and moments are r²SCAN's. A route is a chain of hops that carries B on without end, at least partly along the named direction, and its migration barrier is its highest point over that defect's lowest form. Each activation energy counts from the lowest state in its own cell, so where the interface binds the mover it can have a higher one than the crystal and still carry more. An activation energy adds the cost of forming that defect from the lowest state of B in the same cell, with the host's atoms taken from or given to the perfect crystal. B was made to travel only as an interstitial.", "known_errors": "In random cases without a gap, a second search, twice as hard and on another potential, changed the easiest direction's value by 0.03 eV on average (2% of the mean value), and by over 0.1 eV in 4 of 32, and the other direction's by 0.02 eV on average (1% of the mean value), and by over 0.1 eV in 3 of 32. In tests, mostly of metals' grain boundaries, a new search in a cell of about twice the area changed the easiest direction's value by 0.15 eV on average (8% of the mean value), and by over 0.1 eV in 7 of 12, and the other direction's by 0.13 eV on average (6% of the mean value), and by over 0.1 eV in 3 of 11. One ordered boundary or interface at 0 K isn't a real one, which is more disordered and has many routes.", "lab_check": "This sort missed its lab check, of activation energies along wires' interfaces. Differences between liners or caps were off by 0.39 eV, or 128% of their measured size. Real liners and caps are often amorphous, and ours are crystals.", "clean_interface": {"method": "r²SCAN", "surface_cells_of_wire_and_partner": [6, 5], "angle_between_their_shortest_lattice_vectors_deg": 19.5, "wire_strain_percent": 0, "partner_principal_strains_percent": [2.3, 0.2], "wire_thickness_A": 13.0, "partner_thickness_A": 10.2, "wire_atoms_in_a_full_layer": 12, "wire_atoms_added_at_the_interface": -2, "wires_outer_layers": [{"atoms": 10, "spacing_from_the_partners_first_layer_A": 1.9}], "pairs_across_the_interface": {"Mo-C": {"shortest_A": 2.52, "within_2.76_A": {"pairs_per_nm2": 11.9, "mean_A": 2.53}}, "Mo-Si": {"shortest_A": 2.52, "within_3.18_A": {"pairs_per_nm2": 35.6, "mean_A": 2.62}}}, "work_of_separation_J_m2": 4.15, "parted_face": "The faces keep the interface's own arrangement or number of atoms, so they aren't both perfect.", "work_of_adhesion_against_a_perfect_face_J_m2": 3.71, "work_of_parting_one_layer_within_the_wire_J_m2": 5.89, "found_by": "learned potentials' searches over translations and the number of the wire's atoms, with the lowest forms relaxed in r²SCAN. The orientation and termination were chosen, and the interface was kept sharp."}, "in_the_perfect_crystal": [{"defect": "B on a site", "searched": {"PET-MAD": {"starts": 5, "forms": 1}, "r²SCAN": {"forms": 1}}, "forms": [{"form": "A", "B": {"neighbours_A": {"Mo": [2.45, 2.46, 2.46, 2.47, 2.63]}, "next_atom_beyond_those_A": 3.0, "Voronoi_volume_A3": 14.9, "from_the_nearest_Mo_site_A": 0.48, "Bader_charge_e": -0.77}, "over_the_lowest_form_eV": {"r²SCAN": 0.0}}], "lowest_form_over_the_lowest_state_of_B_here_eV": {"r²SCAN": 0.35, "PBEsol": 0.19, "RPBE": 0.39}}, {"defect": "B as an interstitial", "searched": {"PET-MAD": {"starts": 18, "forms": 2, "paths": 10}, "r²SCAN": {"forms": 1, "paths": 1}}, "forms": [{"form": "A", "B": {"neighbours_A": {"Mo": [1.98, 1.98, 2.2, 2.2, 2.21, 2.21]}, "next_atom_beyond_those_A": 3.53, "Voronoi_volume_A3": 9.6, "Bader_charge_e": -1.09}, "over_the_lowest_form_eV": {"r²SCAN": 0.0}}], "lowest_form_over_the_lowest_state_of_B_here_eV": {"r²SCAN": 0.0, "PBEsol": 0.0, "RPBE": 0.0}, "main_hops": [{"hop": 1, "between_forms": ["A", "A"], "atoms_that_move_A": [["B", 1.58]], "B_at_the_top": {"neighbours_A": {"Mo": [2.04, 2.04, 2.04, 2.04]}, "next_atom_beyond_those_A": 2.77, "Voronoi_volume_A3": 10.5, "Bader_charge_e": -0.88}, "top_over_its_two_ends_eV": {"r²SCAN": [1.28, 1.28]}, "top_over_the_lowest_form_eV": {"r²SCAN": 1.28}}], "lowest_route_in_any_direction": {"hops_in_a_repeat": 2, "repeat_A": 3.15, "highest_hop": 1, "migration_barrier_eV": {"r²SCAN": 1.28, "PBEsol": 1.24, "RPBE": 1.2}}}], "at_the_interface": [{"defect": "B on a site", "searched": {"PET-MAD": {"starts": 27, "forms": 11}, "r²SCAN": {"forms": 1}}, "forms": [{"form": "A", "B": {"height_A": -3.63, "neighbours_A": {"Mo": [2.16, 2.37, 2.4, 2.51, 2.54, 2.65]}, "next_atom_beyond_those_A": 2.88, "Voronoi_volume_A3": 13.2, "from_the_nearest_Mo_site_A": 0.61, "Bader_charge_e": -0.86}, "over_the_lowest_form_eV": {"r²SCAN": 0.0}}], "lowest_form_over_the_lowest_state_of_B_here_eV": {"r²SCAN": 0.69, "PBEsol": 0.56, "RPBE": 0.6}}, {"defect": "B as an interstitial", "searched": {"PET-MAD": {"starts": 182, "forms": 35, "paths": 419}, "r²SCAN": {"forms": 14, "paths": 18, "further_tops_looked_at": 37}}, "forms": [{"form": "A", "B": {"height_A": -1.32, "neighbours_A": {"Mo": [2.14, 2.15, 2.31, 2.36, 2.39, 2.41], "Si": [2.34]}, "next_atom_beyond_those_A": 3.08, "Voronoi_volume_A3": 11.1, "Bader_charge_e": -0.96}, "atoms_between_sites": ["B", "Mo"], "host_atoms_well_off_their_sites": 1, "over_the_lowest_form_eV": {"r²SCAN": 0.0}}, {"form": "B", "B": {"height_A": -2.01, "neighbours_A": {"Mo": [2.11, 2.12, 2.13, 2.2, 2.3, 2.33, 2.64]}, "next_atom_beyond_those_A": 3.38, "Voronoi_volume_A3": 10.5, "Bader_charge_e": -0.99}, "over_the_lowest_form_eV": {"r²SCAN": 0.05}}, {"form": "C", "B": {"height_A": -1.62, "neighbours_A": {"Mo": [2.16, 2.19, 2.24, 2.31, 2.6, 2.63, 2.65, 2.79], "Si": [2.67]}, "next_atom_beyond_those_A": 3.51, "Voronoi_volume_A3": 11.6, "Bader_charge_e": -0.9}, "over_the_lowest_form_eV": {"r²SCAN": 0.09}}, {"form": "D", "B": {"height_A": -2.02, "neighbours_A": {"Mo": [2.09, 2.1, 2.12, 2.18, 2.33, 2.43, 2.71]}, "next_atom_beyond_those_A": 3.08, "Voronoi_volume_A3": 10.6, "Bader_charge_e": -0.93}, "over_the_lowest_form_eV": {"r²SCAN": 0.22}}, {"form": "E", "B": {"height_A": -2.02, "neighbours_A": {"Mo": [2.09, 2.12, 2.13, 2.17, 2.26, 2.29]}, "next_atom_beyond_those_A": 2.75, "Voronoi_volume_A3": 10.2, "Bader_charge_e": -0.94}, "over_the_lowest_form_eV": {"r²SCAN": 0.24}}, {"form": "F", "B": {"height_A": -2.03, "neighbours_A": {"Mo": [2.08, 2.14, 2.14, 2.2, 2.31, 2.45, 2.53]}, "next_atom_beyond_those_A": 3.48, "Voronoi_volume_A3": 10.8, "Bader_charge_e": -0.93}, "over_the_lowest_form_eV": {"r²SCAN": 0.55}}, {"form": "G", "B": {"height_A": -0.96, "neighbours_A": {"Si": [2.09], "Mo": [2.1, 2.1, 2.19, 2.3, 2.34]}, "next_atom_beyond_those_A": 3.03, "Voronoi_volume_A3": 10.4, "Bader_charge_e": -1.29}, "over_the_lowest_form_eV": {"r²SCAN": 0.61}}, {"form": "H", "B": {"height_A": -1.84, "neighbours_A": {"Mo": [2.05, 2.09, 2.22, 2.23, 2.25, 2.37]}, "next_atom_beyond_those_A": 3.18, "Voronoi_volume_A3": 11.2, "Bader_charge_e": -0.87}, "over_the_lowest_form_eV": {"r²SCAN": 0.9}}], "lowest_form_over_the_lowest_state_of_B_here_eV": {"r²SCAN": 0.0, "PBEsol": 0.0, "RPBE": 0.0}, "main_hops": [{"hop": 1, "between_forms": ["A", "F"], "atoms_that_move_A": [["B", 1.35]], "B_at_the_top": {"height_A": -1.9, "neighbours_A": {"Mo": [2.06, 2.1, 2.15, 2.31, 2.31, 2.37]}, "next_atom_beyond_those_A": 2.97, "Voronoi_volume_A3": 11.3, "Bader_charge_e": -0.88}, "top_over_its_two_ends_eV": {"r²SCAN": [0.67, 0.12]}, "top_over_the_lowest_form_eV": {"r²SCAN": 0.67}}, {"hop": 2, "between_forms": ["D", "F"], "atoms_that_move_A": [["B", 2.33]], "B_at_the_top": {"height_A": -1.61, "neighbours_A": {"Mo": [2.09, 2.13, 2.21, 2.24, 2.32]}, "next_atom_beyond_those_A": 2.72, "Voronoi_volume_A3": 11.9, "Bader_charge_e": -0.78}, "top_over_its_two_ends_eV": {"r²SCAN": [0.74, 0.41]}, "top_over_the_lowest_form_eV": {"r²SCAN": 0.96}}, {"hop": 3, "between_forms": ["H", "D"], "atoms_that_move_A": [["B", 1.87]], "B_at_the_top": {"height_A": -1.39, "neighbours_A": {"Mo": [2.14, 2.14, 2.27, 2.31, 2.33], "Si": [2.31]}, "next_atom_beyond_those_A": 2.95, "Voronoi_volume_A3": 11.7, "Bader_charge_e": -0.91}, "top_over_its_two_ends_eV": {"r²SCAN": [0.17, 0.85]}, "top_over_the_lowest_form_eV": {"r²SCAN": 1.07}}, {"hop": 4, "between_forms": ["B", "D"], "atoms_that_move_A": [["B", 3.26]], "B_at_the_top": {"height_A": -1.89, "neighbours_A": {"Mo": [2.09, 2.09, 2.12, 2.15, 2.19]}, "next_atom_beyond_those_A": 2.75, "Voronoi_volume_A3": 11.0, "Bader_charge_e": -0.83}, "top_over_its_two_ends_eV": {"r²SCAN": [1.05, 0.88]}, "top_over_the_lowest_form_eV": {"r²SCAN": 1.1}}, {"hop": 5, "between_forms": ["H", "E"], "atoms_that_move_A": [["B", 2.02]], "B_at_the_top": {"height_A": -1.88, "neighbours_A": {"Mo": [2.08, 2.1, 2.11, 2.13, 2.19]}, "next_atom_beyond_those_A": 2.89, "Voronoi_volume_A3": 11.2, "Bader_charge_e": -0.86}, "top_over_its_two_ends_eV": {"r²SCAN": [0.21, 0.88]}, "top_over_the_lowest_form_eV": {"r²SCAN": 1.11}}, {"hop": 6, "between_forms": ["E", "G"], "atoms_that_move_A": [["B", 3.12]], "B_at_the_top": {"height_A": -1.02, "neighbours_A": {"Si": [2.0], "Mo": [2.05, 2.06, 2.16, 2.17]}, "next_atom_beyond_those_A": 3.09, "Voronoi_volume_A3": 11.4, "Bader_charge_e": -1.35}, "top_over_its_two_ends_eV": {"r²SCAN": [1.65, 1.27]}, "top_over_the_lowest_form_eV": {"r²SCAN": 1.88}}], "lowest_route_along_[-111]": {"hops_in_a_repeat": 5, "repeat_A": {"[-111]": 5.46, "[1-12]": 0.0}, "highest_hop": 5, "migration_barrier_eV": {"r²SCAN": 1.11, "PBEsol": 1.1, "RPBE": 0.98}}, "lowest_route_along_[1-12]": {"hops_in_a_repeat": 5, "repeat_A": {"[-111]": 2.73, "[1-12]": 7.72}, "highest_hop": 6, "migration_barrier_eV": {"r²SCAN": 1.88, "PBEsol": 2.02, "RPBE": 1.74}}}], "result": {"in the perfect crystal": {"carried_in_r²SCAN_by": "B as an interstitial", "activation_energy_eV": {"r²SCAN": 1.28, "PBEsol": 1.24, "RPBE": 1.2}}, "along [-111]": {"carried_in_r²SCAN_by": "B as an interstitial", "activation_energy_eV": {"r²SCAN": 1.11, "PBEsol": 1.1, "RPBE": 0.98}}, "along [1-12]": {"carried_in_r²SCAN_by": "B as an interstitial", "activation_energy_eV": {"r²SCAN": 1.88, "PBEsol": 2.02, "RPBE": 1.74}}, "segregation_energy_eV_negative_if_bound": {"r²SCAN": -2.12, "PBEsol": -2.11, "RPBE": -1.89}, "easiest_top_over_the_lowest_state_in_the_perfect_crystal_eV": {"r²SCAN": -1.01, "PBEsol": -1.01, "RPBE": -0.91}, "easiest_direction_less_the_perfect_crystal_eV": {"r²SCAN": -0.17, "PBEsol": -0.14, "RPBE": -0.22}, "agreement": "The methods agree on the sign. In r²SCAN, PBEsol and RPBE the activation energy is lower along the interface. They span 0.08 eV, or 36% of the largest.", "with_the_segregation_energy_counted": {"about": "That difference plus the segregation energy is the change in the activation energy of the flux of B, while it's dilute and in equilibrium with the perfect crystal. A strongly bound one soon fills its sites, and then gains less.", "easiest_direction_less_the_perfect_crystal_eV": {"r²SCAN": -2.3, "PBEsol": -2.25, "RPBE": -2.11}, "agreement": "The methods agree on the sign. In r²SCAN, PBEsol and RPBE that flux has a lower activation energy along the interface. They span 0.19 eV, or 8% of the largest."}, "log10_rates": {"about": "The common logarithm of (kT/h) exp(−E/kT), per second, with that activation energy as E. The prefactor is assumed, and entropies and correlation are left out, so it may be off by a few powers of ten.", "at_100_C": {"easiest direction": {"r²SCAN": -2.1, "PBEsol": -2.0, "RPBE": -0.3, "spread": 1.8}, "perfect crystal": {"r²SCAN": -4.4, "PBEsol": -3.9, "RPBE": -3.3, "spread": 1.1}}, "at_400_C": {"easiest direction": {"r²SCAN": 4.8, "PBEsol": 4.9, "RPBE": 5.8, "spread": 1.0}, "perfect crystal": {"r²SCAN": 3.6, "PBEsol": 3.9, "RPBE": 4.2, "spread": 0.6}}}}, "structures": {"of": "B as an interstitial, at the interface, relaxed in r²SCAN", "cell_A": [[-2.7286, 7.7175, 0.0], [-10.9142, 0.0, 0.0], [0.1092, -0.5503, 23.1472]], "interface_at_z_A": 11.57, "symbols": "Mo Mo Mo Mo Mo Mo Mo Mo Mo Mo Mo Mo Si Si Si Si Si Si Si Si Si Si C C C C C C C C C C Mo Mo Mo Mo Mo Mo Mo Mo Mo Mo Mo Mo Mo Mo Mo Mo Mo Mo Mo Mo Mo Mo Mo Mo Mo Mo Mo Mo Mo Mo Mo Mo Mo Mo Mo Mo Mo Mo Mo Mo Mo Mo Mo Mo Mo Mo Mo Mo Si Si Si Si Si Si Si Si Si Si C C C C C C C C C C Si Si Si Si Si Si Si Si Si Si C C C C C C C C C C Si Si Si Si Si Si Si Si Si Si C C C C C C C C C C Mo Mo Mo Mo Mo Mo Mo Mo Mo Mo B", "lowest_form_A": [[1.3, -2.69, 22.59], [3.32, -7.82, 22.62], [2.3, -5.28, 22.69], [4.06, -2.7, 22.7], [6.01, -7.83, 22.69], [5.06, -5.27, 22.64], [6.76, -2.69, 22.59], [8.78, -7.82, 22.62], [7.76, -5.28, 22.69], [9.51, -2.7, 22.7], [11.47, -7.83, 22.69], [10.52, -5.27, 22.64], [2.73, -4.57, 20.08], [2.73, -1.49, 20.02], [5.46, -6.15, 20.09], [5.44, -3.02, 20.08], [8.15, -7.68, 20.03], [8.19, -4.57, 20.08], [8.18, -1.49, 20.02], [10.92, -6.15, 20.09], [10.9, -3.02, 20.08], [2.69, -7.68, 20.03], [3.64, -3.02, 20.58], [6.36, -7.69, 20.55], [6.38, -4.57, 20.77], [6.39, -1.48, 20.67], [9.07, -6.13, 20.8], [9.09, -3.02, 20.58], [11.82, -7.69, 20.55], [11.84, -4.57, 20.77], [0.93, -1.48, 20.67], [3.62, -6.13, 20.8], [11.26, -3.44, 1.71], [10.38, -0.86, 1.72], [12.21, -6.0, 1.68], [3.07, -3.45, 1.67], [2.16, -0.88, 1.71], [4.01, -6.02, 1.72], [5.8, -3.44, 1.71], [4.92, -0.86, 1.72], [6.75, -6.0, 1.68], [8.53, -3.45, 1.67], [7.62, -0.88, 1.71], [9.47, -6.02, 1.72], [10.34, -4.73, 3.92], [9.43, -2.15, 3.94], [11.25, -7.32, 3.94], [2.16, -4.74, 3.92], [1.26, -2.17, 3.92], [3.06, -7.31, 3.92], [4.89, -4.74, 3.91], [3.98, -2.16, 3.93], [5.8, -7.31, 3.94], [7.62, -4.74, 3.93], [6.72, -2.17, 3.92], [8.52, -7.31, 3.92], [9.4, -6.03, 6.15], [8.51, -3.47, 6.16], [7.58, -0.89, 6.15], [12.14, -6.04, 6.14], [11.22, -3.47, 6.14], [10.32, -0.89, 6.14], [3.95, -6.03, 6.15], [3.06, -3.49, 6.12], [2.12, -0.88, 6.13], [6.67, -6.03, 6.14], [5.77, -3.48, 6.15], [4.88, -0.9, 6.14], [8.4, -7.32, 8.39], [7.64, -4.77, 8.4], [6.68, -2.28, 8.4], [11.1, -7.32, 8.4], [10.31, -4.76, 8.39], [9.44, -2.1, 8.41], [2.99, -7.34, 8.4], [2.15, -4.81, 8.39], [1.23, -2.28, 8.37], [5.68, -7.31, 8.4], [4.86, -4.77, 8.41], [3.92, -2.15, 8.29], [2.77, -7.65, 12.59], [2.7, -4.6, 12.56], [2.71, -1.5, 12.51], [5.48, -6.11, 12.48], [5.44, -2.96, 12.48], [8.23, -7.64, 12.54], [8.16, -4.55, 12.53], [8.26, -1.48, 12.61], [10.92, -6.13, 12.54], [10.91, -3.03, 12.54], [3.67, -6.11, 13.15], [3.64, -3.03, 13.13], [6.39, -7.66, 13.11], [6.36, -4.54, 13.12], [6.4, -1.47, 13.15], [9.1, -6.09, 13.15], [9.12, -3.04, 13.18], [11.87, -7.64, 13.2], [11.82, -4.58, 13.18], [0.92, -1.49, 13.18], [0.92, -1.49, 15.06], [3.65, -6.11, 15.05], [3.64, -3.03, 15.03], [6.38, -7.66, 15.02], [6.36, -4.56, 15.02], [6.38, -1.48, 15.04], [9.1, -6.11, 15.04], [9.11, -3.03, 15.07], [11.84, -7.65, 15.08], [11.82, -4.58, 15.06], [4.57, -7.65, 15.64], [4.56, -4.57, 15.65], [4.56, -1.49, 15.63], [7.28, -6.11, 15.63], [7.29, -3.04, 15.64], [10.02, -7.65, 15.64], [10.01, -4.57, 15.67], [10.02, -1.49, 15.66], [12.75, -6.11, 15.67], [1.83, -3.04, 15.65], [1.82, -3.04, 17.55], [4.56, -7.66, 17.54], [4.55, -4.57, 17.56], [4.55, -1.49, 17.54], [7.27, -6.12, 17.55], [7.28, -3.04, 17.54], [10.01, -7.66, 17.54], [10.0, -4.57, 17.57], [10.01, -1.5, 17.56], [12.74, -6.12, 17.57], [2.73, -1.49, 18.11], [5.45, -6.11, 18.17], [5.48, -3.04, 18.16], [8.2, -7.66, 18.14], [8.18, -4.59, 18.17], [8.18, -1.49, 18.11], [10.91, -6.11, 18.18], [10.94, -3.04, 18.17], [2.75, -7.66, 18.15], [2.73, -4.59, 18.18], [9.04, -3.14, 10.62], [3.21, -3.21, 10.55], [6.9, -1.15, 10.6], [0.82, -1.42, 10.61], [6.69, -7.99, 10.6], [12.11, -7.63, 10.63], [9.16, -6.06, 10.62], [3.71, -6.09, 10.61], [6.27, -4.36, 10.64], [11.71, -4.54, 10.63], [5.14, -2.32, 10.25]], "top_of_the_easiest_route_A": [[1.3, -2.69, 22.59], [3.32, -7.82, 22.62], [2.3, -5.28, 22.69], [4.06, -2.7, 22.7], [6.01, -7.83, 22.69], [5.06, -5.27, 22.64], [6.76, -2.69, 22.59], [8.78, -7.82, 22.62], [7.76, -5.28, 22.69], [9.51, -2.7, 22.7], [11.47, -7.83, 22.69], [10.52, -5.27, 22.64], [2.73, -4.57, 20.08], [2.73, -1.49, 20.02], [5.46, -6.15, 20.09], [5.44, -3.02, 20.08], [8.15, -7.68, 20.03], [8.19, -4.57, 20.08], [8.18, -1.49, 20.02], [10.92, -6.15, 20.09], [10.9, -3.02, 20.08], [2.69, -7.68, 20.03], [3.64, -3.02, 20.58], [6.36, -7.69, 20.55], [6.38, -4.57, 20.77], [6.39, -1.48, 20.67], [9.07, -6.13, 20.8], [9.09, -3.02, 20.58], [11.82, -7.69, 20.55], [11.84, -4.57, 20.77], [0.93, -1.48, 20.67], [3.62, -6.13, 20.8], [11.29, -3.4, 1.71], [10.4, -0.83, 1.72], [12.23, -5.97, 1.68], [3.08, -3.42, 1.67], [2.18, -0.85, 1.71], [4.03, -5.98, 1.72], [5.82, -3.4, 1.7], [4.94, -0.83, 1.72], [6.77, -5.97, 1.68], [8.55, -3.42, 1.67], [7.64, -0.85, 1.7], [9.49, -5.98, 1.71], [10.39, -4.67, 3.91], [9.49, -2.09, 3.92], [11.3, -7.25, 3.93], [2.2, -4.68, 3.93], [1.3, -2.11, 3.93], [3.1, -7.25, 3.93], [4.92, -4.68, 3.9], [4.01, -2.09, 3.93], [5.82, -7.25, 3.93], [7.66, -4.68, 3.91], [6.75, -2.11, 3.9], [8.55, -7.24, 3.9], [9.46, -5.93, 6.14], [8.59, -3.38, 6.12], [7.68, -0.75, 6.05], [12.21, -5.93, 6.15], [11.29, -3.38, 6.16], [10.38, -0.81, 6.16], [4.01, -5.94, 6.16], [3.12, -3.38, 6.14], [2.18, -0.8, 6.15], [6.73, -5.94, 6.13], [5.82, -3.38, 6.1], [4.89, -0.77, 6.1], [8.47, -7.24, 8.4], [7.72, -4.67, 8.35], [6.75, -1.94, 8.06], [11.2, -7.16, 8.4], [10.38, -4.66, 8.42], [9.5, -2.04, 8.44], [3.05, -7.26, 8.43], [2.26, -4.66, 8.41], [1.33, -2.16, 8.39], [5.76, -7.12, 8.42], [4.94, -4.58, 8.42], [4.04, -2.02, 8.4], [2.7, -7.72, 12.58], [2.68, -4.65, 12.54], [2.68, -1.56, 12.54], [5.4, -6.23, 12.58], [5.38, -3.11, 12.52], [8.15, -7.71, 12.57], [8.15, -4.67, 12.57], [8.15, -1.54, 12.51], [10.89, -6.19, 12.54], [10.89, -3.08, 12.54], [3.6, -6.18, 13.18], [3.59, -3.11, 13.16], [6.34, -7.74, 13.19], [6.32, -4.66, 13.16], [6.34, -1.57, 13.14], [9.08, -6.2, 13.17], [9.06, -3.1, 13.15], [11.8, -7.73, 13.17], [11.8, -4.64, 13.16], [0.89, -1.55, 13.19], [0.89, -1.54, 15.07], [3.61, -6.16, 15.07], [3.61, -3.08, 15.05], [6.34, -7.72, 15.07], [6.33, -4.63, 15.05], [6.34, -1.55, 15.04], [9.07, -6.17, 15.06], [9.07, -3.08, 15.04], [11.8, -7.71, 15.05], [11.79, -4.63, 15.05], [4.53, -7.7, 15.66], [4.52, -4.62, 15.66], [4.54, -1.54, 15.65], [7.25, -6.17, 15.66], [7.26, -3.09, 15.64], [9.99, -7.71, 15.64], [9.98, -4.62, 15.66], [9.99, -1.54, 15.65], [12.71, -6.17, 15.66], [1.8, -3.09, 15.65], [1.81, -3.07, 17.55], [4.54, -7.69, 17.55], [4.53, -4.6, 17.57], [4.54, -1.53, 17.55], [7.26, -6.15, 17.56], [7.26, -3.07, 17.54], [9.99, -7.69, 17.55], [9.98, -4.6, 17.57], [9.99, -1.52, 17.56], [12.71, -6.15, 17.57], [2.72, -1.52, 18.12], [5.44, -6.13, 18.18], [5.46, -3.06, 18.17], [8.19, -7.69, 18.15], [8.17, -4.61, 18.17], [8.17, -1.52, 18.12], [10.89, -6.13, 18.18], [10.92, -3.06, 18.17], [2.73, -7.69, 18.15], [2.71, -4.61, 18.18], [9.09, -3.24, 10.71], [3.44, -3.15, 10.6], [6.14, -1.52, 10.62], [0.74, -1.45, 10.65], [6.51, -7.88, 10.66], [12.0, -7.79, 10.66], [9.17, -6.15, 10.63], [3.7, -6.13, 10.64], [6.35, -4.78, 10.77], [11.79, -4.64, 10.63], [7.15, -3.16, 9.7]]}, "notes_on_the_results": {"doubts": ["For B as an interstitial, at the interface: its lowest form also has Mo of the clean cell over 0.7 Å from any site, as when the guest pushes an atom aside or takes its place, or the other material flexes."]}, "run_times": ["search for forms and paths on the learned potential PET-MAD, 19 runs (128 to 151 atoms): 2 to 1,284 s each on 8 vCPUs (AMD EPYC, Intel Xeon).", "search for forms and paths on the learned potential PET-MAD (151 atoms): 2,958 s on 16 vCPUs (AMD EPYC).", "force constants on the learned potential PET-MAD, from which DFT's optimiser starts, 12 runs (150 to 151 atoms): 32 to 172 s each on 8 vCPUs (AMD EPYC, Intel Xeon).", "r²SCAN relaxations of forms, paths and saddles in the DFT code, 15 runs (150 to 151 atoms): 15 to 196 s each on one H100.", "r²SCAN single point, with a search for lower electronic states, in the DFT code, 18 runs (128 to 151 atoms): 31 to 49 s each on one H100.", "PBEsol stresses of the perfect crystal, for its lattice, in the DFT code (1 atoms): 5 s on 16 vCPUs (AMD EPYC).", "PBEsol single point, with a search for lower electronic states, in the DFT code, 9 runs (128 to 151 atoms): 21 to 25 s each on one H100.", "RPBE stresses of the perfect crystal, for its lattice, in the DFT code (1 atoms): 4 s on 16 vCPUs (AMD EPYC).", "RPBE single point, with a search for lower electronic states, in the DFT code, 9 runs (128 to 151 atoms): 17 to 29 s each on one H100.", "r²SCAN single point, with a search for lower electronic states, in the DFT code (150 atoms): 35 s on one H200.", "PBEsol single point, with a search for lower electronic states, in the DFT code, 2 runs (128 to 150 atoms): 23 to 24 s each on one H200.", "RPBE single point, with a search for lower electronic states, in the DFT code, 2 runs (128 to 150 atoms): 18 to 21 s each on one H200.", "r²SCAN relaxations of forms, paths and saddles in the DFT code, 3 runs (128 to 129 atoms): 441 to 855 s each on 8 vCPUs (AMD EPYC, Intel Xeon).", "r²SCAN single point, with a search for lower electronic states, in the DFT code (128 atoms): 265 s on 16 vCPUs (AMD EPYC)."]}